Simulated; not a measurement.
{"property": "binding of a point defect to a dislocation", "host": "Rh", "host_structure": "fcc", "dislocation": "1/2⟨110⟩ 60° dislocation", "burgers_vector": "1/2⟨110⟩, 2.67 Å long", "line": "⟨110⟩", "glide_plane": "{111}", "defect": "interstitial Rh", "series": ["Interstitials at the 1/2⟨110⟩ 60° dislocation in Rh, by defect", "Interstitial Rh at the dislocations of Rh, by dislocation", "Interstitial Rh at the 1/2⟨110⟩ 60° dislocation in fcc elements, by host"], "definition": "The defect's energy in the perfect crystal less that at its best place found at the core, each over the same cell without it, so that a positive value means attraction. The defect is defined by the atoms added and removed, and may take any shape.", "cell": "A periodic cell of 630 atoms, 8.0 Å long along the line, has two straight dislocations of opposite sign. Each lies 24 Å from the nearest other, and the cell was strained to cancel its mean normal stresses across the line, which leaves shear stresses of up to 1.8 GPa. Like dislocations repeat every 41 Å on a glide plane, which makes a split or spread core narrower than a lone one. One dislocation takes the defect.", "method": "Plane-wave PAW DFT in our DFT code, at 0 K, with no vibrations or spin–orbit coupling. Every run has a cutoff of 330 eV (the middle of its fade, and below the program's default for many elements), with our DFT code's larger frozen core for Rh, and Gaussian smearing of 0.25 eV. PBEsol relaxed the structures, at its own lattice. The values in r²SCAN and RPBE are single points on those, scaled to each one's own volume. Each supercell's energy follows our DFT code's search for lower electronic states, magnetic ones included. The reference is a perfect supercell of 243 atoms with the same length along the line. Forces are under 0.02 eV/Å, with the atoms over 11 Å across the line from the defect held, on a 1×1×2 k-mesh that is shifted by a quarter step. Half-shifted meshes of 2×3×8 and 3×3×8 in the two cells, run from the same moments with no new search, change PBEsol's binding by +0.00 eV, which is added to each method's value. They also decide between places within 0.08 eV.", "search": "At the core the learned potential PET-MAD made 80 relaxations, from unlike hollows and other places and from random leaps. DFT relaxed 2 structures: the lowest of those. The perfect crystal was searched likewise, with 4 in DFT.", "known_errors": "This kind of calculation narrowly missed its check against measurements. r²SCAN gave 9 of 13 bindings within a factor of 1.5 (median error 18%), while H in Al, N in Fe, O in Ta and Ag in Al were 36 to 70% too weak. Differences between like cases had 13 of 16 signs right, but a median error of 53%, where 50% was allowed. That covers only the hosts Al, Fe, Ni, Cu, Ag, Ta and W. In a test with embedded-atom potentials, this cell bound a vacancy 15% more strongly in Al and 26% more strongly in Cu than a cell over twice as wide. In 5 DFT repeats, a line at least half as long again changed the binding by 0.015 eV (3%) on average. In 11 random cases, a search twice as wide and from another seed changed none by over 0.03 eV (3%). On nine bindings in Al, Cu, Mo and W, eight of them in smaller cells, r²SCAN in VASP differed by 0.012 eV (2%) on average, and by at most 0.035 eV (9%). On 27 in Al, Nb and Ta it differed by 0.029 eV (4%) on average, and most for Fe, whose moments differed too: by 0.12 eV (14%) in Ta, and by 0.23 eV in Nb, where our DFT code found no binding. In 58 tests of r²SCAN, PBEsol and RPBE on small cells, these settings gave forces within 0.5% of those at 600 eV with the default cores.", "doubts": ["Some of these results are doubtful; see the notes after them."], "binding_energy_eV": {"PBEsol": 4.42, "r²SCAN": 4.31, "RPBE": 3.86}, "agreement": "All find attraction. They span 0.56 eV, or 13% of their mean size.", "structures_in_PBEsol": {"about": "Of the main states. Atoms are given in Å from the middle of the defect, with z along the line, and at the core y normal to {111}. The crystal's nearest neighbours are 2.67 Å apart. An interstitial's clean site is the six nearest atoms of the clean cell.", "clean_core": {"atoms_unlike_the_crystal's_by_common_neighbour_analysis_in_2.67_ang_of_line": {"hcp": 7, "other": 3}}, "at_the_core": {"ang_from_the_core's_middle": 2.4, "side": "away from the extra half-plane (stretched)", "clean_site's_Voronoi_volume_percent_over_the_crystal's": 4.2, "nearest_atoms": "a central Rh with 9 Rh at 2.32–2.95 Å", "host_atoms_that_moved_over_0.3_bonds": 2, "moment_added_to_the_cell_muB": 0.0, "atoms": ["Rh 0.09 0.01 0.00", "Rh -1.51 -0.14 1.72", "Rh -1.50 -0.23 -1.73", "Rh 2.40 -0.14 0.14", "Rh -0.96 -2.34 -0.14", "Rh 0.98 2.11 -1.14", "Rh -1.65 2.06 0.16", "Rh 0.90 2.06 1.58", "Rh 1.26 -2.24 1.17", "Rh 1.25 -2.27 -1.47", "Rh 1.91 -0.06 -2.56", "Rh 1.98 -0.05 2.77", "Rh -3.57 0.00 -0.01", "Rh -0.91 -2.39 2.55", "Rh -1.55 2.15 -2.51", "Rh -0.92 -2.39 -2.84", "Rh -1.60 2.11 2.90"]}, "in_the_perfect_crystal": {"nearest_atoms": "14 Rh at 1.06–2.96 Å from the defect's middle", "host_atoms_that_moved_over_0.3_bonds": 1, "moment_added_to_the_cell_muB": 0.0, "atoms": ["Rh -0.87 0.61 0.01", "Rh 0.89 -0.63 -0.01", "Rh 0.02 -0.01 2.63", "Rh 0.02 -0.01 -2.63", "Rh 1.56 2.16 0.00", "Rh -1.52 -2.19 0.00", "Rh -2.51 -0.12 -1.51", "Rh -0.72 2.41 -1.51", "Rh -2.51 -0.13 1.51", "Rh -0.72 2.41 1.51", "Rh 2.54 0.10 1.51", "Rh 0.75 -2.43 1.51", "Rh 2.55 0.10 -1.51", "Rh 0.75 -2.44 -1.51", "Rh -3.08 2.18 0.00", "Rh 3.11 -2.20 0.00", "Rh 1.59 2.21 2.68", "Rh -1.55 -2.23 -2.68", "Rh -1.56 -2.24 2.69", "Rh 1.59 2.21 -2.69"]}}, "notes_on_the_results": {"doubts": ["A self-interstitial's strain reaches much farther than those of the solutes on which the cells were tested. A dislocation with an edge component can absorb it as a step of climb, so the value is for one in each cell's length of line."]}, "run_times": ["PBEsol relaxation of the host alone in the dipole's cell, with a search for lower electronic states, in our DFT code (630 atoms): 153 s on one H200.", "a search of a defect's sites and shapes, with the learned potential PET-MAD, 2 runs (243 to 630 atoms): 572 to 1,456 s each on 16 vCPUs (AMD EPYC).", "PBEsol relaxation of the defect in the dipole's cell, with a search for lower electronic states, in our DFT code (631 atoms): 157 s on one H200.", "PBEsol relaxation of the defect in the dipole's cell, with a search for lower electronic states, in our DFT code (631 atoms): 165 s on one H100.", "PBEsol single point of the host alone in the dipole's cell, on a finer mesh, in our DFT code (630 atoms): 138 s on one H200.", "PBEsol single point of the defect in the dipole's cell, on a finer mesh, in our DFT code (631 atoms): 137 s on one H200.", "r²SCAN single point of the defect in the dipole's cell, with a search for lower electronic states, in our DFT code (631 atoms): 233 s on one H200.", "r²SCAN single point of the host alone in the dipole's cell, with a search for lower electronic states, in our DFT code (630 atoms): 235 s on one H200.", "RPBE single point of the defect in the dipole's cell, with a search for lower electronic states, in our DFT code (631 atoms): 139 s on one H200.", "RPBE single point of the host alone in the dipole's cell, with a search for lower electronic states, in our DFT code (630 atoms): 135 s on one H200.", "PBEsol relaxation of the host alone in the perfect supercell, with a search for lower electronic states, in our DFT code (243 atoms): 627 s on 16 vCPUs (AMD EPYC).", "PBEsol relaxation of the defect in the perfect supercell, with a search for lower electronic states, in our DFT code, 4 runs (244 atoms): 1,015 to 1,497 s each on 16 vCPUs (AMD EPYC).", "PBEsol single point of the host alone in the perfect supercell, on a finer mesh, in our DFT code (243 atoms): 26 s on one H100.", "PBEsol single point of the defect in the perfect supercell, on a finer mesh, in our DFT code (244 atoms): 26 s on one H200.", "r²SCAN single point of the defect in the perfect supercell, with a search for lower electronic states, in our DFT code (244 atoms): 1,673 s on 16 vCPUs (AMD EPYC).", "r²SCAN single point of the host alone in the perfect supercell, with a search for lower electronic states, in our DFT code (243 atoms): 1,103 s on 16 vCPUs (AMD EPYC).", "RPBE single point of the defect in the perfect supercell, with a search for lower electronic states, in our DFT code (244 atoms): 1,338 s on 16 vCPUs (Intel Xeon).", "RPBE single point of the host alone in the perfect supercell, with a search for lower electronic states, in our DFT code (243 atoms): 514 s on 16 vCPUs (AMD EPYC)."]}